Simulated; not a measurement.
{"material": "Fd-3m Y₂Ti₂O₇(110) on Pmc2₁ ScAlN₂(110) [wurtzite (10-10)]", "family": "junctions of semiconductors and insulators", "design": {"substrate": "ScAlN2", "film": "Y2Ti2O7", "fit": 1}, "method": "One abrupt interface between two stoichiometric slabs in vacuum, at 0 K, with the film strained to the substrate. Indices are on the axes of each space group's standard setting. Each crystal was relaxed beforehand in r²SCAN+rVV10 in VASP. The learned potential PET-MAD ranked its faces and endings, and with D3 chose the arrangement, and but for magnetic metals and some other magnets set the film's thinning and inner displacements and each slab's far face, which DFT holds as they are. r²SCAN+rVV10 in our DFT code (PAW, 480 eV, dipole correction) relaxed up to 6 Å on each side of the interface, and the same atoms of each slab alone, for up to three pairs of endings. The values are those of the pair with the highest work of separation less the cost of its two cuts, which is the potential's less what the bare slabs gain in DFT. Band edges are those of the unstrained bulk crystals in HSE06, plus any spin–orbit shift from r²SCAN in VASP, lined up by the atoms' potentials in each slab's middle, and followed to the interface along any field there.", "check_against_measurements": {"summary": "The valence offsets were compared with published measurements on 103 pairs, whatever face was measured, and the conduction offsets on 40, many of them derived from measured gaps. They were 0.91 and 0.93 eV off (root mean square). Half of the valence offsets were within 0.38 eV, but 19 missed by over 1 eV, and the worst by 3.9 eV. Sorted afterwards, those with a face that is said to be made neutral by a partly filled plane, or with a warning of a field, did no better than predicting no change, and those with a gap of over 6 eV were about 1.2 eV off. The work and the dipole are unchecked. About a fifth of the library was added after this comparison: most of its magnets, ordered alloys and semimetals, every crystal of over 24 atoms, and those with Pr, Nd or a noble gas.", "properties": {"valence offset": {"bar": "missed, with a mean error in a change of 0.92 eV, against a bar of 0.35 and 1.76 for predicting no change", "least_change_taken_as_resolved": "0.95 eV"}, "conduction offset": {"bar": "missed, with a mean error in a change of 0.70 eV, against a bar of 0.35 and 1.42 for predicting no change", "least_change_taken_as_resolved": "0.95 eV"}}}, "known_limit": "Our DFT code often warns that a k-mesh, which is shifted off Γ, lacks the crystal's symmetry. For 107 bulk crystals with that warning, the HSE06 gaps were within 0.1 eV of VASP's. Its effect on the slabs is untested.", "warnings": ["ScAlN₂ is a small ordered cell, which stands for a crystal whose mixed atoms are usually disordered. Its gap and band edges may differ from a random one's by a few tenths of an eV.", "Nothing tests how far the two crystals would react in time, or whether this interface could be grown. Other faces, endings or oxygen contents can give very different values."], "caution": "Some of these results are doubtful; see the notes after them.", "substrate": {"formula": "ScAlN2", "space_group": "Pmc2_1", "lattice_lengths_A": [3.322, 5.916, 4.934], "face": "(110)", "cells_in_the_ending": 1, "outer_planes_before_relaxing": "ScAlN₂, ScAlN₂ at 1.0 Å, ScAlN₂ at 3.0 Å", "on_the_relaxed_bare_face": "each element's outermost atom lies at a depth of 0.0 Å for Sc, 0.1 Å for N and 0.5 Å for Al", "hse06_gap_eV": 4.21, "r2scan_rvv10_gap_without_spin_orbit_coupling_eV": 3.37, "spin_orbit_coupling_included": false, "bare_ionisation_energy_eV": 5.17, "bare_electron_affinity_eV": 0.96}, "film": {"formula": "Y2Ti2O7", "space_group": "Fd-3m", "lattice_lengths_A": [10.079, 10.079, 10.079], "face": "(110)", "cells_in_the_ending": 1, "outer_planes_before_relaxing": "O₂, YTi at 0.3 Å, O₂ at 0.6 Å, Y₂Ti₂O₆ at 2.1 Å (the cut goes through a plane of O₄, and leaves it partly filled, with O₂)", "on_the_relaxed_bare_face": "each element's outermost atom lies at a depth of 0.0 Å for O, 0.3 Å for Y and 0.4 Å for Ti", "note": "The lattice lengths are the unstrained crystal's, and the bare levels the strained film's.", "hse06_gap_eV": 4.5, "r2scan_rvv10_gap_without_spin_orbit_coupling_eV": 3.29, "spin_orbit_coupling_included": true, "bare_ionisation_energy_eV": 6.96, "bare_electron_affinity_eV": 2.46}, "fit": "1 cell of Y₂Ti₂O₇(110) on 2 of ScAlN₂(110), with [1-10] along [1-10], in 66.9 Å² and 244 atoms; the film is strained by −2.1% and −4.8% in the plane and +3.0% along its normal", "values": {"valence_offset_eV": -1.67, "conduction_offset_eV": -1.37, "work_of_separation_J_per_m2": 1.58, "shortest_distance_across_A": 1.81, "interface_dipole_eV": 0.12, "alignment": "staggered (type II), with the lower conduction edge in Y₂Ti₂O₇ and the higher valence edge in ScAlN₂"}, "standard_errors": {}, "definitions": {"valence_offset_eV": "The film's valence edge less the substrate's.", "conduction_offset_eV": "The film's conduction edge less the substrate's.", "work_of_separation_J_per_m2": "The energy to part the interface into two relaxed slabs, with the film still strained.", "shortest_distance_across_A": "The shortest distance between an atom of the substrate and one of the film.", "interface_dipole_eV": "How far joining raises the film's levels against the substrate's, from where a common vacuum level puts them."}, "search": ["the learned potential PET-MAD, with D3's dispersion, relaxed 32 placings, and has a work of separation of 1.73 J/m² for this one", "ScAlN₂ ends, before relaxing and in one cell of its face, in ScAlN₂, ScAlN₂ at 1.0 Å, ScAlN₂ at 3.0 Å", "Y₂Ti₂O₇ ends, before relaxing and in one cell of its face, in O₂, YTi at 0.3 Å, O₂ at 0.6 Å, Y₂Ti₂O₆ at 2.1 Å (the cut goes through a plane of O₄, and leaves it partly filled, with O₂)", "ScAlN₂'s indices are on its ordered cell's axes, and its (110) is the (10-10) face of its parent wurtzite"], "other_endings": [], "bonding": "shortest distance across 1.81 Å (O–Al, the film's atom first); contacts within 1.17 times their covalent radii and 0.7 Å of both atoms' shortest: O–Al 1.5 per nm² at 1.81 Å, Ti–N 1.5 per nm² at 1.87 Å, O–Sc 3.0 per nm² at 2.13–2.49 Å, Y–N 1.5 per nm² at 2.25 Å", "structure": {"cell_A": [[0.0, 6.784, 0.0], [-9.868, 0.0, 0.0], [0.0, 0.0, 56.0]], "symbols": "N Sc Al N N Al Sc N N Sc Al N N Al Sc N N Sc Al N N Al Sc N N Sc Al N N Al Sc N N Sc Al N N Al Sc N N Sc Al N N Al Sc N N Sc Al N N Al Sc N N Sc Al N N Al Sc N N Sc Al N N Al Sc N N Sc Al N N Al Sc N N Sc Al N N Al Sc N N Sc Al N N Al Sc N N Sc Al N N Al Sc N N Sc Al N N Al Sc N O O Y Ti O O Y Y Ti Ti O O O O O O O O O O Y Y Ti Ti O O O O Y Y Ti Ti O O O O O O O O O O Y Y Ti Ti O O O O Y Y Ti Ti O O O O O O O O O O Y Y Ti Ti O O O O Y Y Ti Ti O O O O O O O O O O Y Y Ti Ti O O O O Y Y Ti Ti O O O O O O O O O O Y Y Ti Ti O O O O Y Y Ti Ti O O O O O O O O Y Ti O O", "substrate_atoms": 112, "positions_from_the_learned_potential_A": [[-0.44, 4.73, 6.89], [-2.42, 4.68, 6.73], [-2.27, 1.22, 7.21], [-0.53, 1.12, 6.84], [-3.0, 6.41, 7.66], [-4.9, 6.36, 7.69], [-0.01, 2.88, 7.72], [-2.77, 2.9, 7.82], [-0.33, 6.38, 9.66], [-2.48, 6.29, 9.69], [-2.37, 2.87, 9.74], [-0.5, 2.75, 9.74], [-2.96, 1.3, 10.55], [-4.86, 1.21, 10.62], [-0.01, 4.52, 10.66], [-2.78, 4.48, 10.71], [-0.31, 1.23, 12.52], [-2.47, 1.18, 12.55], [-2.38, 4.5, 12.59], [-0.5, 4.39, 12.65], [-2.96, 2.95, 13.46], [-4.84, 2.85, 13.52], [-0.0, 6.16, 13.56], [-2.77, 6.12, 13.59], [-0.31, 2.85, 15.42], [-2.47, 2.81, 15.44], [-2.38, 6.12, 15.49], [-0.5, 6.02, 15.55], [-2.96, 4.58, 16.36], [-4.84, 4.47, 16.41], [-0.0, 1.0, 16.46], [-2.77, 0.96, 16.48], [-0.31, 4.48, 18.32], [-2.47, 4.44, 18.34], [-2.38, 0.96, 18.38], [-0.5, 0.86, 18.44], [-2.96, 6.2, 19.25], [-4.84, 6.1, 19.31], [-0.0, 2.63, 19.36], [-2.77, 2.59, 19.38], [-0.3, 6.11, 21.2], [-2.45, 6.04, 21.22], [-2.39, 2.58, 21.29], [-0.51, 2.51, 21.34], [-2.96, 1.01, 22.17], [-4.85, 0.91, 22.17], [-9.83, 4.29, 22.25], [-2.82, 4.19, 22.24], [-0.26, 0.95, 24.12], [-2.41, 0.75, 24.13], [-2.39, 4.15, 24.11], [-0.51, 4.29, 24.21], [-3.02, 2.55, 24.93], [-4.8, 2.54, 24.61], [-9.7, 5.98, 25.29], [-2.98, 5.65, 25.08], [-5.37, 4.73, 6.89], [-7.35, 4.68, 6.73], [-7.2, 1.22, 7.21], [-5.46, 1.12, 6.84], [-7.93, 6.41, 7.66], [-9.83, 6.36, 7.69], [-4.94, 2.88, 7.72], [-7.7, 2.9, 7.82], [-5.26, 6.38, 9.66], [-7.41, 6.29, 9.69], [-7.3, 2.87, 9.74], [-5.43, 2.75, 9.74], [-7.9, 1.3, 10.55], [-9.79, 1.21, 10.62], [-4.94, 4.52, 10.66], [-7.71, 4.48, 10.71], [-5.24, 1.23, 12.52], [-7.4, 1.18, 12.55], [-7.31, 4.5, 12.59], [-5.43, 4.39, 12.65], [-7.9, 2.95, 13.46], [-9.78, 2.85, 13.52], [-4.94, 6.16, 13.56], [-7.71, 6.12, 13.59], [-5.24, 2.85, 15.42], [-7.4, 2.81, 15.44], [-7.31, 6.12, 15.49], [-5.43, 6.02, 15.55], [-7.9, 4.58, 16.36], [-9.78, 4.47, 16.41], [-4.94, 1.0, 16.46], [-7.71, 0.96, 16.48], [-5.24, 4.48, 18.32], [-7.4, 4.44, 18.34], [-7.31, 0.96, 18.38], [-5.43, 0.86, 18.44], [-7.9, 6.2, 19.25], [-9.78, 6.1, 19.31], [-4.94, 2.63, 19.36], [-7.71, 2.59, 19.38], [-5.26, 6.12, 21.18], [-7.43, 6.1, 21.24], [-7.31, 2.61, 21.28], [-5.41, 2.51, 21.36], [-7.91, 1.08, 22.13], [-9.78, 0.97, 22.2], [-4.99, 4.33, 22.23], [-7.67, 4.24, 22.24], [-5.31, 0.87, 24.05], [-7.53, 1.03, 24.18], [-7.36, 4.24, 24.21], [-5.46, 4.18, 24.25], [-7.96, 2.76, 25.08], [-9.78, 2.72, 25.11], [-5.27, 5.96, 25.31], [-7.59, 5.92, 25.07], [-6.27, 0.43, 49.27], [-6.26, 3.51, 49.27], [-7.73, 5.37, 48.97], [-7.26, 1.97, 48.88], [-8.76, 3.32, 48.68], [-8.76, 0.64, 48.68], [-5.1, 3.68, 47.26], [-5.1, 0.27, 47.26], [-0.03, 3.59, 47.23], [-0.04, 0.36, 47.22], [-6.6, 5.37, 47.19], [-3.87, 1.97, 47.28], [-0.96, 1.97, 47.4], [-0.1, 5.37, 47.79], [-6.73, 1.97, 47.16], [-3.57, 5.37, 47.31], [-8.73, 3.5, 45.81], [-1.37, 3.94, 45.76], [-1.37, 0.01, 45.76], [-8.73, 0.45, 45.8], [-2.59, 1.98, 45.57], [-7.36, 5.37, 45.19], [-7.51, 1.97, 45.27], [-2.66, 5.36, 45.69], [-6.29, 0.6, 45.01], [-3.86, 6.74, 45.07], [-3.86, 4.0, 45.06], [-6.29, 3.34, 45.01], [-0.24, 0.23, 43.58], [-0.24, 3.72, 43.57], [-4.96, 0.27, 43.55], [-4.96, 3.67, 43.55], [-1.48, 1.97, 43.6], [-8.73, 5.37, 43.53], [-5.86, 5.37, 43.53], [-4.23, 1.97, 43.55], [-1.82, 5.36, 43.54], [-8.39, 1.97, 43.61], [-3.83, 6.77, 42.05], [-6.26, 0.57, 42.05], [-6.26, 3.37, 42.05], [-3.82, 3.97, 42.05], [-7.51, 5.37, 41.72], [-2.57, 1.97, 41.72], [-2.57, 5.37, 41.72], [-7.51, 1.97, 41.72], [-1.32, 3.96, 41.39], [-8.76, 3.37, 41.4], [-8.76, 0.57, 41.39], [-1.32, 6.77, 41.4], [-5.04, 3.67, 39.89], [-5.04, 0.28, 39.89], [-0.11, 3.67, 39.89], [-0.11, 0.28, 39.89], [-6.34, 5.37, 39.89], [-3.74, 1.97, 39.89], [-0.93, 1.97, 39.89], [-9.16, 5.36, 39.89], [-6.73, 1.97, 39.89], [-3.36, 5.37, 39.89], [-8.76, 3.37, 38.38], [-1.32, 3.96, 38.38], [-1.32, 6.77, 38.38], [-8.76, 0.57, 38.38], [-2.58, 1.97, 38.05], [-7.51, 5.37, 38.05], [-7.51, 1.97, 38.05], [-2.58, 5.36, 38.05], [-6.26, 0.57, 37.72], [-3.83, 6.77, 37.73], [-3.82, 3.96, 37.72], [-6.26, 3.38, 37.73], [-0.11, 0.28, 36.22], [-0.11, 3.67, 36.22], [-5.04, 0.28, 36.21], [-5.04, 3.67, 36.21], [-1.41, 1.97, 36.22], [-8.68, 5.37, 36.22], [-5.86, 5.37, 36.22], [-4.22, 1.97, 36.22], [-1.79, 5.36, 36.22], [-8.29, 1.97, 36.22], [-3.83, 6.77, 34.71], [-6.26, 0.57, 34.71], [-6.26, 3.37, 34.71], [-3.82, 3.97, 34.71], [-7.51, 5.37, 34.38], [-2.57, 1.97, 34.38], [-2.57, 5.37, 34.38], [-7.51, 1.97, 34.38], [-1.32, 3.96, 34.05], [-8.76, 3.37, 34.06], [-8.76, 0.57, 34.05], [-1.32, 6.77, 34.05], [-5.11, 3.66, 32.57], [-5.14, 0.3, 32.66], [-0.05, 3.66, 32.59], [-0.05, 0.26, 32.59], [-6.4, 5.37, 32.52], [-3.78, 1.97, 32.57], [-0.9, 1.96, 32.58], [-9.14, 5.36, 32.54], [-6.74, 1.99, 32.56], [-3.46, 5.4, 32.43], [-8.8, 3.35, 31.02], [-1.36, 4.02, 31.16], [-1.33, 6.72, 31.06], [-8.76, 0.59, 31.08], [-2.4, 1.98, 30.91], [-7.56, 5.37, 30.6], [-7.62, 1.99, 30.5], [-2.51, 5.34, 30.66], [-6.25, 0.55, 30.4], [-3.71, 0.16, 30.12], [-3.78, 3.8, 30.28], [-6.3, 3.46, 30.33], [-0.18, 0.22, 28.95], [-0.03, 3.59, 28.71], [-5.07, 0.32, 28.98], [-5.0, 3.79, 28.94], [-1.56, 1.97, 28.97], [-8.73, 5.36, 28.82], [-5.82, 5.45, 28.61], [-5.08, 2.07, 28.27], [-1.79, 5.27, 28.84], [-8.41, 1.89, 28.85], [-3.99, 0.11, 27.19], [-3.74, 4.14, 27.46], [-2.74, 2.18, 27.14], [-2.67, 5.66, 26.95], [-0.71, 3.08, 26.69], [-1.06, 6.74, 26.82]], "relaxed_positions_A": [[-0.44, 4.73, 6.89], [-2.42, 4.68, 6.73], [-2.27, 1.22, 7.21], [-0.53, 1.12, 6.84], [-3.0, 6.41, 7.66], [-4.9, 6.36, 7.69], [-0.01, 2.88, 7.72], [-2.77, 2.9, 7.82], [-0.33, 6.38, 9.66], [-2.48, 6.29, 9.69], [-2.37, 2.87, 9.74], [-0.5, 2.75, 9.74], [-2.96, 1.3, 10.55], [-4.86, 1.21, 10.62], [-0.01, 4.52, 10.66], [-2.78, 4.48, 10.71], [-0.31, 1.23, 12.52], [-2.47, 1.18, 12.55], [-2.38, 4.5, 12.59], [-0.5, 4.39, 12.65], [-2.96, 2.95, 13.46], [-4.84, 2.85, 13.52], [-0.0, 6.16, 13.56], [-2.77, 6.12, 13.59], [-0.31, 2.85, 15.42], [-2.47, 2.81, 15.44], [-2.38, 6.12, 15.49], [-0.5, 6.02, 15.55], [-2.96, 4.58, 16.36], [-4.84, 4.47, 16.41], [-0.0, 1.0, 16.46], [-2.77, 0.96, 16.48], [-0.31, 4.48, 18.32], [-2.47, 4.44, 18.34], [-2.38, 0.96, 18.38], [-0.5, 0.86, 18.44], [-2.96, 6.2, 19.25], [-4.84, 6.1, 19.31], [-0.0, 2.63, 19.36], [-2.77, 2.59, 19.38], [-0.3, 6.11, 21.21], [-2.45, 6.04, 21.22], [-2.39, 2.58, 21.28], [-0.51, 2.51, 21.34], [-2.96, 1.01, 22.17], [-4.85, 0.91, 22.16], [-9.83, 4.28, 22.25], [-2.84, 4.2, 22.24], [-0.28, 0.95, 24.12], [-2.42, 0.75, 24.12], [-2.39, 4.14, 24.11], [-0.52, 4.29, 24.22], [-3.02, 2.55, 24.95], [-4.8, 2.54, 24.62], [-9.7, 5.98, 25.28], [-2.97, 5.64, 25.09], [-5.37, 4.73, 6.89], [-7.35, 4.68, 6.73], [-7.2, 1.22, 7.21], [-5.46, 1.12, 6.84], [-7.93, 6.41, 7.66], [-9.83, 6.36, 7.69], [-4.94, 2.88, 7.72], [-7.7, 2.9, 7.82], [-5.26, 6.38, 9.66], [-7.41, 6.29, 9.69], [-7.3, 2.87, 9.74], [-5.43, 2.75, 9.74], [-7.9, 1.3, 10.55], [-9.79, 1.21, 10.62], [-4.94, 4.52, 10.66], [-7.71, 4.48, 10.71], [-5.24, 1.23, 12.52], [-7.4, 1.18, 12.55], [-7.31, 4.5, 12.59], [-5.43, 4.39, 12.65], [-7.9, 2.95, 13.46], [-9.78, 2.85, 13.52], [-4.94, 6.16, 13.56], [-7.71, 6.12, 13.59], [-5.24, 2.85, 15.42], [-7.4, 2.81, 15.44], [-7.31, 6.12, 15.49], [-5.43, 6.02, 15.55], [-7.9, 4.58, 16.36], [-9.78, 4.47, 16.41], [-4.94, 1.0, 16.46], [-7.71, 0.96, 16.48], [-5.24, 4.48, 18.32], [-7.4, 4.44, 18.34], [-7.31, 0.96, 18.38], [-5.43, 0.86, 18.44], [-7.9, 6.2, 19.25], [-9.78, 6.1, 19.31], [-4.94, 2.63, 19.36], [-7.71, 2.59, 19.38], [-5.26, 6.12, 21.18], [-7.43, 6.1, 21.24], [-7.3, 2.61, 21.27], [-5.41, 2.51, 21.36], [-7.91, 1.08, 22.13], [-9.77, 0.97, 22.2], [-5.0, 4.33, 22.23], [-7.68, 4.23, 22.24], [-5.3, 0.86, 24.06], [-7.52, 1.03, 24.17], [-7.36, 4.24, 24.2], [-5.45, 4.18, 24.26], [-7.96, 2.75, 25.07], [-9.78, 2.72, 25.1], [-5.3, 5.95, 25.32], [-7.6, 5.92, 25.05], [-6.25, 0.43, 49.29], [-6.25, 3.5, 49.29], [-7.72, 5.36, 48.99], [-7.25, 1.97, 48.9], [-8.74, 3.31, 48.7], [-8.74, 0.63, 48.7], [-5.09, 3.67, 47.28], [-5.09, 0.26, 47.27], [-0.02, 3.58, 47.24], [-0.02, 0.35, 47.24], [-6.59, 5.36, 47.21], [-3.86, 1.97, 47.29], [-0.95, 1.97, 47.41], [-0.09, 5.36, 47.8], [-6.71, 1.96, 47.17], [-3.56, 5.36, 47.32], [-8.72, 3.49, 45.82], [-1.36, 3.93, 45.78], [-1.36, -0.0, 45.77], [-8.72, 0.44, 45.82], [-2.58, 1.97, 45.59], [-7.35, 5.36, 45.2], [-7.5, 1.97, 45.28], [-2.65, 5.36, 45.7], [-6.28, 0.6, 45.02], [-3.85, 6.73, 45.08], [-3.85, 3.99, 45.08], [-6.28, 3.33, 45.02], [-0.23, 0.22, 43.6], [-0.23, 3.71, 43.59], [-4.95, 0.26, 43.56], [-4.95, 3.67, 43.56], [-1.46, 1.97, 43.62], [-8.72, 5.36, 43.54], [-5.85, 5.36, 43.54], [-4.22, 1.97, 43.57], [-1.81, 5.36, 43.56], [-8.37, 1.97, 43.62], [-3.82, 6.76, 42.06], [-6.24, 0.57, 42.06], [-6.25, 3.37, 42.06], [-3.81, 3.96, 42.06], [-7.5, 5.36, 41.74], [-2.56, 1.97, 41.74], [-2.56, 5.36, 41.73], [-7.5, 1.97, 41.74], [-1.31, 3.96, 41.41], [-8.75, 3.37, 41.41], [-8.75, 0.56, 41.41], [-1.31, 6.76, 41.41], [-5.03, 3.66, 39.9], [-5.03, 0.27, 39.9], [-0.09, 3.66, 39.9], [-0.09, 0.27, 39.9], [-6.33, 5.36, 39.9], [-3.73, 1.97, 39.9], [-0.92, 1.97, 39.9], [-9.14, 5.36, 39.9], [-6.71, 1.96, 39.9], [-3.35, 5.36, 39.9], [-8.75, 3.37, 38.39], [-1.31, 3.96, 38.39], [-1.31, 6.76, 38.39], [-8.75, 0.57, 38.39], [-2.56, 1.97, 38.07], [-7.5, 5.36, 38.06], [-7.5, 1.97, 38.06], [-2.56, 5.36, 38.07], [-6.24, 0.57, 37.74], [-3.82, 6.76, 37.74], [-3.81, 3.96, 37.74], [-6.24, 3.37, 37.74], [-0.1, 0.27, 36.23], [-0.1, 3.66, 36.23], [-5.03, 0.27, 36.23], [-5.03, 3.66, 36.23], [-1.39, 1.97, 36.23], [-8.67, 5.36, 36.23], [-5.85, 5.36, 36.23], [-4.21, 1.96, 36.23], [-1.78, 5.35, 36.23], [-8.28, 1.97, 36.23], [-3.82, 6.76, 34.72], [-6.24, 0.57, 34.72], [-6.25, 3.37, 34.72], [-3.81, 3.96, 34.72], [-7.5, 5.36, 34.39], [-2.56, 1.97, 34.39], [-2.56, 5.36, 34.39], [-7.5, 1.97, 34.4], [-1.31, 3.96, 34.07], [-8.75, 3.37, 34.07], [-8.75, 0.56, 34.06], [-1.31, 6.76, 34.07], [-5.1, 3.65, 32.54], [-5.12, 0.29, 32.65], [-0.04, 3.66, 32.59], [-0.04, 0.25, 32.58], [-6.38, 5.36, 32.54], [-3.77, 1.96, 32.59], [-0.89, 1.95, 32.6], [-9.12, 5.35, 32.56], [-6.73, 1.98, 32.58], [-3.44, 5.4, 32.47], [-8.78, 3.34, 31.04], [-1.36, 4.01, 31.21], [-1.31, 6.72, 31.08], [-8.74, 0.58, 31.1], [-2.38, 1.98, 30.93], [-7.55, 5.36, 30.62], [-7.58, 1.99, 30.51], [-2.5, 5.33, 30.66], [-6.24, 0.53, 30.42], [-3.7, 0.15, 30.15], [-3.78, 3.8, 30.32], [-6.29, 3.46, 30.36], [-0.17, 0.21, 28.96], [0.0, 3.57, 28.69], [-5.06, 0.3, 28.99], [-4.99, 3.78, 28.94], [-1.53, 1.97, 29.0], [-8.72, 5.35, 28.85], [-5.82, 5.43, 28.63], [-5.08, 2.05, 28.31], [-1.77, 5.25, 28.88], [-8.39, 1.87, 28.88], [-3.98, 0.1, 27.22], [-3.71, 4.11, 27.5], [-2.71, 2.15, 27.14], [-2.66, 5.63, 26.94], [-0.7, 3.07, 26.69], [-1.06, 6.73, 26.85]], "largest_force_eV_per_A": 0.043}, "notes_on_the_results": {"warnings": ["In the slab of Y₂Ti₂O₇, the elements' potentials have shifted from the bulk's by amounts that differ by 0.44 eV, and their mean places its edges.", "Y₂Ti₂O₇'s bare levels, and so the dipole, are those of its partly filled plane, and may be far from a real surface's. So may the line-up, where the crystals hardly bond.", "The crystals have begun to react or mix, and the values include that. These atoms have lost at least half of their shortest bonds to their own crystal, and are bonded to the other: 1 O of Y₂Ti₂O₇ (from Ti to Al)."]}, "run_times": ["structure search with the learned potential PET-MAD and D3 (244 atoms): 594 s on 16 vCPUs (Intel Xeon).", "r²SCAN+rVV10 potentials and edges of a bulk crystal in our DFT code, 2 runs (8 to 22 atoms): 4 to 8 s each on 16 vCPUs (AMD EPYC).", "HSE06 band edges of a bulk crystal in our DFT code (8 atoms): 5 s on 16 vCPUs (AMD EPYC).", "HSE06 band edges of a bulk crystal in our DFT code (22 atoms): 8 s on 60 vCPUs (AMD EPYC).", "r²SCAN+rVV10 relaxation of a slab in our DFT code, 3 runs (112 to 244 atoms): 59 to 1,053 s each on 16 vCPUs (AMD EPYC).", "r²SCAN+rVV10 single point of a slab in our DFT code, 3 runs (112 to 244 atoms): 27 to 215 s each on 16 vCPUs (AMD EPYC)."]}